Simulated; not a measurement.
{"formula": "SrAu6Sn2", "space_group": "P4/mmm", "property": "plasma frequency and Fermi velocity", "method": {"name": "r²SCAN", "program": "The DFT code and BoltzTraP2 26.3.1", "known_error": "In our tests on 28 metals, its plasma frequencies missed the measured ones by 13% in the median and were mostly too high, most of all in the magnets Fe and FeSn, at 1.7 and 2.6 times the measured."}, "notes": ["BoltzTraP2 interpolated the bands from 256 irreducible k-points. The sums over the Fermi surface are at 300 K, without spin–orbit coupling. The plasma frequency is Drude's, unscreened. All electrons are taken to have one mean free path λ, which isn't calculated. Correlations that make electrons heavier are left out."], "structure": {"cell": {"a": 4.796, "c": 8.635}, "sites": [["Sr", "1a", 0, 0, 0], ["Au", "1b", 0, 0, 0.5], ["Au", "1d", 0.5, 0.5, 0.5], ["Au", "4i", 0, 0.5, 0.3127], ["Sn", "2h", 0.5, 0.5, 0.1639]], "relaxed_in": "r²SCAN", "starting_structure": "a guess, made by putting other elements into a known structure and scaling its cell"}, "values": {"plasma_frequency_eV": 4.92, "rms_fermi_velocity_1e5_m_per_s": 8.63, "resistivity_times_mean_free_path_1e-16_ohm_m2": 18.2, "lowest_plasma_frequency_eV": 4.35, "highest_plasma_frequency_eV": 5.17, "resistivity_times_mean_free_path_along_best_axis_1e-16_ohm_m2": 16.6, "resistivity_times_mean_free_path_along_worst_axis_1e-16_ohm_m2": 22.8}, "ground_state": {"method": "r²SCAN", "program": "dft", "energy_above_hull_meV_per_atom": 83, "magnetic_order": "none"}, "notes_on_the_results": {"notes": ["The plasma frequency is 5.17 eV in the ab plane and 4.35 along c, with a root mean square of 4.92. On their own k-mesh, these sums have 0.27 states per eV and atom at the Fermi level.", "The resistivity times λ is 16.6 × 10⁻¹⁶ Ω m² in the ab plane and 22.8 along c, with a harmonic mean of 18.2."]}, "run_times": {"this_property": ["r²SCAN single point with band energies (9 atoms, 216 k-points, bands at 50 k-points): 17 s on 4 vCPUs (AMD EPYC).", "r²SCAN single point with band energies, 4 runs (9 atoms, 216 k-points): from 10 s (bands at 108 k-points) to 23 s (bands at 320 k-points) on 16 vCPUs (AMD EPYC), summing to 71 s.", "BoltzTraP2, band interpolation and Boltzmann transport, 3 runs (9 atoms, 6 bands): from 11 s (256 irreducible k-points) to 14 s (108 irreducible k-points) on 4 vCPUs (AMD EPYC), summing to 38 s.", "Together these used 23 vCPU-minutes."]}}